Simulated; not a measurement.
{"film": "amorphous In–Sn–Zn oxide (In:Sn:Zn = 4:1:1)", "defect": "an oxygen vacancy", "series": "Oxygen vacancies in amorphous In–Sn–Zn oxide (In:Sn:Zn = 4:1:1), from site to site", "method": "Plane-wave PAW DFT in our DFT code, at the one k-point (¼, ¼, ¼) and at the film's own fixed lattice. r²SCAN found the structures, with the middle of a smooth cutoff at 330 eV in the searches and then at 540 eV. HSE06, DD-PBE0 and HISS are single points at those structures, at 510 eV. DD-PBE0 has 1/ε∞ = 0.248 of exact exchange, by the film's calculated ε∞, and HISS is a double range-separated hybrid. An even number of electrons was relaxed without spin, and then tested for a lower magnetic state in r²SCAN, but in the hybrids only at saddles with a narrow gap. \"HSE06, relaxed\" is no single point, but has each structure converged again in HSE06. At each charge DFT relaxed starting structures about the site, and for a full shell that stayed there a learned potential proposed more. The lowest form at the site was taken, which needn't be the lowest in the cell. Where hops were searched, it then settled, step by step, into any lower minimum that it reaches with its electrons kept, either over less than 0.2 eV or, if that minimum is no hop away, by a way no higher than its lowest hop. Values are for the settled form unless they say otherwise. A vacancy lies at that O site of the perfect film which is left over when all O are matched to those by the least movement, so it can move while trapped electrons stay on some of the same metals. An ionised one often settles at another site, and its main level then includes that move. Annealing, which wasn't done, would let an ionised one find lower sites and the glass close up further about it, and so raise its levels. Where no other start held two electrons, some moved metals or an O by 1 to 3 Å to make room for them, and how fast such a form arises is unknown. A hop moves an O or H by over 1.5 Å to another site, or changes what an H is bonded to. It keeps any trapped electrons at every minimum and saddle on its way, and in r²SCAN has a barrier back of at least 0.15 eV. Its barrier is r²SCAN's highest saddle over the start, with no zero-point energy or correction for images. Where it has several, those within 0.1 eV of that one were tested too, and some lower ones, as where its prefactor is large. Its rate adds the waiting time over any of them that lengthens the wait by a quarter or more in some method. An untested one may still be the slowest. A rate is along that one way, and counts no time in any minimum but the start. A hop's end may fall further. A single hop may be undone, so these aren't the activation energies of diffusion. Climbing-image nudged elastic bands (NEBs) ran towards the likeliest neighbouring minima. A saddle was sought at each hump, and any that converged was relaxed down both sides, until saddles, or NEBs with no hump, joined the two ends, or a few rounds had run. The lowest hops found are given, with each sort of end in turn. Rates are from harmonic transition-state theory with quantum modes and no thermal expansion, times Skodje and Truhlar's tunnelling factor for a parabolic barrier. A prefactor is one saddle's rate divided by exp(−barrier/kT), so it includes the zero-point energy, which the barrier leaves out. Every method's rate has r²SCAN's prefactor, in which any other mode within 15 cm⁻¹ of zero counts as 15. The modes are the whole cell's, at the lower cutoff. Structures and charges are r²SCAN's. A metal counts as bonded to O and to H within 2.65 and 2.45 Å for In, 2.6 and 2.35 Å for Sn and 2.5 and 2.25 Å for Zn. A bond to O is broken or made if it passes that by 0.15 Å on both sides. Coordinates are in Å from the O, the vacant site, the H or the middle of two H.", "film's_making": "The film is modelled by 6 cubic and periodic cells of 150 atoms, with no surface and no hydrogen of their own. They're fully oxidised (In at +3, Sn at +4, Zn at +2), so no cation dopes them, and they have no carriers. A learned potential cooled each from a melt, at 30 K/ps from 1,900 to 700 K, at no pressure. Its cations began mixed at random, and cells so small can't show whether they would separate. r²SCAN relaxed the cells to zero pressure, though a cube keeps a shear stress, mostly of 1 to 2 GPa, and aged them: it put a vacancy (neutral, and +2) or a proton at each O, or a hydride beside each metal atom, relaxed, undid that and relaxed again, and kept forms that were over 0.04 eV lower with no O–O or metal–metal bond. A wider search can still find lower ones. A sputtered or ALD film isn't made so, and its structure may differ.", "known_errors": "A random sample of defects was repeated, across some tens of amorphous oxides of In or Sn with various other cations. At the same structures, 55 r²SCAN barriers differed in VASP by 0.04 eV (root mean square; 5% of their mean). Against the RPA at the same structures, 227 barriers differed by 14% of their mean in r²SCAN, 8% in HSE06, 7% in DD-PBE0 and 18% in HISS (root mean squares). On average r²SCAN's were 7% lower, and HISS's 7% higher. The following tests are of the same methods in amorphous In–Ga–Zn oxides, and not in this film. At 34 sites r²SCAN's search was repeated with twice the effort and another seed. Of their 50 lowest barriers, 37 stayed within 0.05 eV. The rest moved by a median of 24%, and three several-fold, mostly as the defect began in another form. At the full cutoff and with opposite finite differences, 12 hops' r²SCAN prefactors moved by 0.08 of a decade (root mean square; 20%), but the harmonic approximation itself wasn't tested. Converged again in cells eight times as large, in r²SCAN at the lower cutoff, 61 barriers moved by 0.10 eV (root mean square; 12% of their mean), and most where the defect rearranges the film widely. Nine more had saddles whose filled level lay over r²SCAN's conduction edge or within 0.3 eV of it, and at least four of those ionised. Even with their electrons kept at the defect, the nine fell by 25% on average (17% in HSE06 at those structures), and two by over 75%. ", "lab_check": "Nothing that this method gives for defects in this film has been checked against measurements. Against six measured amorphous oxides with Sn or Mg, HSE06's gaps were on average 31% too narrow, and HISS's and DD-PBE0's 12 and 15% off (root mean squares). What follows is of the same method in oxides of In, Ga and Zn alone. We found no measured barrier or rate that is known to be this defect's, so these values are unchecked. Models of films' anneals and transistors' drift that were built on like calculations have missed their tests against measurements.", "cell": {"atoms": "In40 Sn10 Zn10 O90", "side_Å": 12.52, "film's_density_g/cm³": 6.72}, "site": "cell 1, site 82 (In2Sn), an O that was chosen at random, apart from its cell's others, but its defect then led to a lower form of the cell, in which it needn't be a typical one", "charges": [{"charge": "+2", "start": {"vacant_O_site_in_the_perfect_film,_which_isn't_the_chosen_one": {"its_metals_(and_how_many_O_each_has)": "Zn at 1.92 Å (4 O), Sn at 2.03 Å (6 O), In at 2.13 Å (5 O)", "Bader_charge_e": -1.29, "electron's_potential_energy_over_the_mean_at_O_eV": -0.02}}, "search": "21 relaxations at neighbouring places, 55 NEBs and 60 saddles", "hops": [{"hop": "the vacancy moves", "saddles_on_the_way": 1, "film's_change": {"furthest_move": "O by 2.19 Å", "move_over_0.5_Å": "3 O", "bonds_broken": "2 In–O and 1 Zn–O", "bonds_made": "2 In–O, 1 Sn–O and 1 Zn–O"}, "saddle": {"its_unstable_mode_moves_most": "O", "moving_O's_metals": "Sn at 2.04 Å (5 O), Zn at 2.08 Å (5 O), In at 2.53 Å (6 O)", "atoms_within_3.5_Å_of_the_moving_O_xyz": "O 0.00 0.00 0.00; Sn -0.88 -1.14 1.44; Zn 0.98 -0.31 -1.81; In -1.79 1.77 0.31; Sn 1.72 2.08 -0.02; O -1.44 0.72 2.25; O 0.04 2.74 0.82; O 1.21 1.86 -1.88; O 1.36 -2.19 -1.51; In 2.41 -0.92 1.50; O 0.72 -1.44 2.56; O -1.95 1.53 -1.82; O -1.32 -2.80 0.38; O 2.50 1.16 1.63; O -0.21 -0.07 -3.41; In -2.13 -0.60 -2.67", "imaginary_wavenumber_cm⁻¹": 118}, "end": {"metals_about_the_emptied_site": "In2Sn"}, "end_over_the_start_eV": {"r²SCAN": 0.03, "HSE06": 0.13, "DD-PBE0": 0.13, "HISS": 0.23, "HSE06, relaxed": 0.13}, "barrier_eV": {"r²SCAN": 0.49, "HSE06": 0.55, "DD-PBE0": 0.55, "HISS": 0.66, "HSE06, relaxed": 0.55}, "barrier's_range_across_methods": {"eV": 0.17, "percent_of_their_mean": 31}, "zero-point_change_eV": -0.03, "rates": {"100 °C": {"prefactor_THz": 8.4, "log10_of_the_rate_per_second": {"r²SCAN": 6.3, "HSE06": 5.5, "DD-PBE0": 5.5, "HISS": 4.0, "HSE06, relaxed": 5.5}, "range_in_decades": 2.3}, "250 °C": {"prefactor_THz": 7.4, "log10_of_the_rate_per_second": {"r²SCAN": 8.2, "HSE06": 7.6, "DD-PBE0": 7.5, "HISS": 6.5, "HSE06, relaxed": 7.6}, "range_in_decades": 1.7}, "400 °C": {"prefactor_THz": 7.0, "log10_of_the_rate_per_second": {"r²SCAN": 9.2, "HSE06": 8.7, "DD-PBE0": 8.7, "HISS": 7.9, "HSE06, relaxed": 8.8}, "range_in_decades": 1.3}}}, {"hop": "the vacancy moves", "saddles_on_the_way": 1, "film's_change": {"furthest_move": "O by 2.26 Å", "move_over_0.5_Å": "5 O and 2 Zn", "bonds_broken": "2 In–O and 5 Zn–O", "bonds_made": "2 In–O, 1 Sn–O and 3 Zn–O"}, "saddle": {"its_unstable_mode_moves_most": "O", "moving_O's_metals": "Sn at 1.96 Å (5 O), In at 2.01 Å (4 O)", "atoms_within_3.5_Å_of_the_moving_O_xyz": "O 0.00 0.00 0.00; Sn 0.34 1.51 -1.20; In 0.82 -1.80 0.37; Zn -1.36 1.54 1.53; O -1.41 2.19 -0.49; O -0.85 -2.15 1.54; O 2.30 0.93 -1.54; Sn -2.44 -1.71 0.40; O -2.76 0.18 1.24; O -0.16 0.90 2.96; O 1.85 -1.24 2.17; O -0.14 1.24 -3.06; Zn 1.79 0.84 2.66; O -2.93 -0.87 -1.31; Zn -0.16 -0.80 -3.24; O 1.27 3.16 -0.56", "imaginary_wavenumber_cm⁻¹": 77}, "end": {"metals_about_the_emptied_site": "In2SnZn"}, "end_over_the_start_eV": {"r²SCAN": -0.04, "HSE06": 0.06, "DD-PBE0": 0.06, "HISS": 0.19, "HSE06, relaxed": 0.06}, "barrier_eV": {"r²SCAN": 0.51, "HSE06": 0.59, "DD-PBE0": 0.58, "HISS": 0.73, "HSE06, relaxed": 0.58}, "barrier's_range_across_methods": {"eV": 0.22, "percent_of_their_mean": 36}, "zero-point_change_eV": -0.04, "rates": {"100 °C": {"prefactor_THz": 53.0, "log10_of_the_rate_per_second": {"r²SCAN": 6.9, "HSE06": 5.8, "DD-PBE0": 5.8, "HISS": 3.9, "HSE06, relaxed": 5.9}, "range_in_decades": 2.9}, "250 °C": {"prefactor_THz": 47.0, "log10_of_the_rate_per_second": {"r²SCAN": 8.8, "HSE06": 8.0, "DD-PBE0": 8.0, "HISS": 6.7, "HSE06, relaxed": 8.1}, "range_in_decades": 2.1}, "400 °C": {"prefactor_THz": 44.0, "log10_of_the_rate_per_second": {"r²SCAN": 9.8, "HSE06": 9.3, "DD-PBE0": 9.3, "HISS": 8.2, "HSE06, relaxed": 9.3}, "range_in_decades": 1.6}}}, {"hop": "the vacancy moves", "saddles_on_the_way": 1, "film's_change": {"furthest_move": "O by 2.49 Å", "move_over_0.5_Å": "3 O", "bonds_broken": "2 In–O", "bonds_made": "4 In–O and 1 Sn–O"}, "saddle": {"its_unstable_mode_moves_most": "O", "moving_O's_metals": "Zn at 1.86 Å (4 O), In at 2.10 Å (5 O)", "atoms_within_3.5_Å_of_the_moving_O_xyz": "O 0.00 0.00 0.00; Zn -0.15 1.19 -1.42; In 0.94 0.21 1.87; O 2.32 -1.06 0.99; In 2.30 -0.98 -1.22; O 1.74 0.93 -2.11; Sn -2.40 0.02 2.03; O -0.73 -0.13 3.07; O -3.03 0.88 0.38; In -1.00 -2.18 -2.20; O 1.21 2.34 2.13; O -1.53 1.25 -2.77; O -2.66 -1.80 1.21; Sn 0.47 3.37 0.55", "imaginary_wavenumber_cm⁻¹": 132}, "end": {"metals_about_the_emptied_site": "In2Zn"}, "end_over_the_start_eV": {"r²SCAN": -0.62, "HSE06": -0.53, "DD-PBE0": -0.53, "HISS": -0.53, "HSE06, relaxed": -0.5}, "barrier_eV": {"r²SCAN": 0.56, "HSE06": 0.68, "DD-PBE0": 0.68, "HISS": 0.76, "HSE06, relaxed": 0.7}, "barrier's_range_across_methods": {"eV": 0.2, "percent_of_their_mean": 30}, "zero-point_change_eV": -0.04, "rates": {"100 °C": {"prefactor_THz": 19.0, "log10_of_the_rate_per_second": {"r²SCAN": 5.8, "HSE06": 4.1, "DD-PBE0": 4.1, "HISS": 3.0, "HSE06, relaxed": 3.8}, "range_in_decades": 2.8}, "250 °C": {"prefactor_THz": 17.0, "log10_of_the_rate_per_second": {"r²SCAN": 7.9, "HSE06": 6.7, "DD-PBE0": 6.7, "HISS": 5.9, "HSE06, relaxed": 6.5}, "range_in_decades": 2.0}, "400 °C": {"prefactor_THz": 16.0, "log10_of_the_rate_per_second": {"r²SCAN": 9.1, "HSE06": 8.1, "DD-PBE0": 8.2, "HISS": 7.5, "HSE06, relaxed": 8.0}, "range_in_decades": 1.5}}}]}, {"charge": "0", "start": {"vacant_O_site_in_the_perfect_film": {"its_metals_(and_how_many_O_each_has)": "Sn at 1.98 Å (5 O), In at 2.11 Å (5 O), In at 2.17 Å (6 O)", "Bader_charge_e": -1.28, "electron's_potential_energy_over_the_mean_at_O_eV": -0.32}, "trapped_electrons": {"of_the_highest_filled_level": "Sn with 4 O has 17% (and gains 0.81 e), In with 4 O has 10% (and gains 0.33 e)", "closest_of_those_metals": "Sn–In at 2.91 Å, against 3.46 in the perfect film"}}, "search": "14 relaxations at neighbouring places, 12 NEBs and 11 saddles", "ionising": "It can give electrons to the conduction band. In r²SCAN the lowest such way found has its top 1.09 eV over the start. That is only an upper bound, and has no rate, since the band lies well over its true edge at this k-point. That way is lower than any hop that was found at this charge, so in r²SCAN it would probably ionise first.", "hops": [{"hop": "the vacancy moves", "saddles_on_the_way": 1, "film's_change": {"furthest_move": "O by 2.45 Å", "move_over_0.5_Å": "2 O and 1 Zn", "bonds_broken": "1 In–O, 1 Sn–O and 1 Zn–O", "bonds_made": "1 In–O, 1 Sn–O and 2 Zn–O"}, "saddle": {"its_unstable_mode_moves_most": "O", "moving_O's_metals": "In at 2.04 Å (5 O), In at 2.10 Å (4 O), Sn at 2.29 Å (6 O)", "atoms_within_3.5_Å_of_the_moving_O_xyz": "O 0.00 0.00 0.00; In -0.25 1.16 1.67; In 0.63 0.89 -1.79; Sn 0.35 -2.16 0.68; O 1.18 -0.76 2.11; O 0.12 -2.38 -1.30; Sn -2.29 0.41 -1.54; O -1.37 -2.22 1.64; O 2.37 -2.23 0.25; O 2.16 -0.33 -2.44; O -2.29 0.93 2.15; O 1.28 2.92 -1.20; O -0.31 3.26 1.23", "imaginary_wavenumber_cm⁻¹": 95}, "end": {"trapped_electrons": {"of_the_highest_filled_level": "Sn with 5 O has 25% (and gains 0.87 e), In with 4 O has 6% (and gains 0.19 e)", "closest_of_those_metals": "Sn–In at 3.64 Å, against 3.81 in the perfect film"}, "metals_about_the_emptied_site": "In2SnZn"}, "end_over_the_start_eV": {"r²SCAN": 0.03, "HSE06": 0.02, "DD-PBE0": 0.03, "HISS": 0.07, "HSE06, relaxed": 0.02}, "barrier_eV": {"r²SCAN": 1.45, "HSE06": 1.49, "DD-PBE0": 1.52, "HISS": 1.7}, "barrier's_range_across_methods": {"eV": 0.25, "percent_of_their_mean": 16}, "zero-point_change_eV": -0.03, "rates": {"100 °C": {"prefactor_THz": 46.0, "log10_of_the_rate_per_second": {"DD-PBE0": -6.9, "HISS": -9.3}, "range_in_decades": 2.3}, "250 °C": {"prefactor_THz": 46.0, "log10_of_the_rate_per_second": {"DD-PBE0": -1.0, "HISS": -2.7}, "range_in_decades": 1.7}, "400 °C": {"prefactor_THz": 46.0, "log10_of_the_rate_per_second": {"DD-PBE0": 2.2, "HISS": 1.0}, "range_in_decades": 1.3}}, "notes": ["At the saddle, in r²SCAN, HSE06 and relaxed HSE06, the highest filled level lies over the conduction edge or within 0.3 eV of it, so in a larger cell the band may take its electrons.", "At the saddle, relaxing in HSE06 led to another structure, with a move of 0.9 Å, so that has no value."]}], "notes": ["The search went on past any minimum in which its electrons stayed on the same two metals, or in the same lone pair of a Sn, Sb or Ge, and counted that as its own site."]}], "note_on_the_runs": "A run of rough relaxations has up to four, with the time of all and the steps of the longest.", "run_times": ["rough r²SCAN relaxations of a search, in our DFT code, 38 runs (149 atoms): 105 to 1,575 s each on 4 vCPUs (AMD EPYC, Intel Xeon).", "rough r²SCAN bands, with their saddles and descents, in our DFT code, 207 runs (149 atoms): 114 to 4,583 s each on 4 vCPUs (AMD EPYC, Intel Xeon).", "r²SCAN saddle search and single point, in our DFT code, 5 runs (149 atoms): 178 to 392 s each on 8 vCPUs (AMD EPYC).", "single points in HSE06, DD-PBE0, HISS, with the search for lower states, in our DFT code, 8 runs (149 atoms): 38 to 99 s each on one H100.", "HSE06 saddle search and single point, in our DFT code, 4 runs (149 atoms): 31 to 64 s each on one H100.", "r²SCAN relaxation and single point, in our DFT code, 4 runs (149 atoms): 224 to 386 s each on 8 vCPUs (Intel Xeon).", "HSE06 relaxation and single point, in our DFT code, 4 runs (149 atoms): 21 to 25 s each on one H100.", "the whole cell's rough r²SCAN force constants, by finite differences, in our DFT code, 6 runs (149 atoms): 157 to 170 s each on one H100."]}